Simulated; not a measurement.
{"formula": "Sr3AgSi2", "space_group": "Pnma", "property": "plasma frequency and Fermi velocity", "method": {"name": "r²SCAN", "program": "The DFT code and BoltzTraP2 26.3.1", "known_error": "In our tests on 28 metals, its plasma frequencies missed the measured ones by 13% in the median and were mostly too high, most of all in the magnets Fe and FeSn, at 1.7 and 2.6 times the measured."}, "notes": ["BoltzTraP2 interpolated the bands from 2520 irreducible k-points. The sums over the Fermi surface are at 300 K, without spin–orbit coupling. The plasma frequency is Drude's, unscreened. All electrons are taken to have one mean free path λ, which isn't calculated. Correlations that make electrons heavier are left out."], "values": {"plasma_frequency_eV": 1.82, "rms_fermi_velocity_1e5_m_per_s": 2.33, "resistivity_times_mean_free_path_1e-16_ohm_m2": 38.5, "lowest_plasma_frequency_eV": 0.9, "highest_plasma_frequency_eV": 2.88, "resistivity_times_mean_free_path_along_best_axis_1e-16_ohm_m2": 17.3, "resistivity_times_mean_free_path_along_worst_axis_1e-16_ohm_m2": 109}, "structure": {"cell": {"a": 12.582, "b": 4.464, "c": 12.839}, "sites": [["Sr", "4c", 0.0586, 0.25, 0.1226], ["Sr", "4c", 0.2008, 0.25, 0.8065], ["Sr", "4c", 0.3802, 0.25, 0.0561], ["Ag", "4c", 0.1289, 0.25, 0.3694], ["Si", "4c", 0.3026, 0.25, 0.4851], ["Si", "4c", 0.468, 0.25, 0.8144]], "relaxed_in": "r²SCAN", "starting_structure": "a guess, made by putting other elements into a known structure and scaling its cell"}, "ground_state": {"method": "r²SCAN", "program": "dft", "energy_above_hull_meV_per_atom": 84, "magnetic_order": "none"}, "notes_on_the_results": {"notes": ["The plasma frequency is 2.88 eV along b, 0.94 along a and 0.90 along c, with a root mean square of 1.82. On their own k-mesh, these sums have 0.71 states per eV and atom at the Fermi level.", "The resistivity times λ is 17.3 × 10⁻¹⁶ Ω m² along b, 91.5 along a and 109 along c, with a harmonic mean of 38.5."]}, "run_times": {"this_property": ["r²SCAN single point with band energies, 14 runs (24 atoms, 84 k-points): from 21 s (bands at 150 k-points) to 3.7 min (bands at 840 k-points) on 16 vCPUs, summing to 21 min.", "BoltzTraP2, band interpolation and Boltzmann transport, 6 runs (24 atoms, 14 bands): from 3 s (65 irreducible k-points) to 42 s (2,520 irreducible k-points) on 4 vCPUs (AMD EPYC), summing to 67 s.", "Together these used 5.7 vCPU-hours."]}}